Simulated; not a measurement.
{"material": "R-3 Mo₃Te₄(01-12) on C2/m BiSe₂(100)", "family": "metals on semiconductors and insulators", "design": {"substrate": "BiSe2", "film": "Mo3Te4", "fit": 1}, "method": "One abrupt interface between two stoichiometric slabs in vacuum, at 0 K, with the film strained to the substrate. Indices are on the axes of each space group's standard setting. Each crystal was relaxed beforehand in r²SCAN+rVV10 in VASP. The learned potential PET-MAD ranked its faces and endings, and with D3 chose the arrangement, and but for magnetic metals and some other magnets set the film's thinning and inner displacements and each slab's far face, which DFT holds as they are. r²SCAN+rVV10 in our DFT code (PAW, 480 eV, dipole correction) relaxed up to 6 Å on each side of the interface, and the same atoms of each slab alone, for up to three pairs of endings. The values are those of the pair with the highest work of separation less the cost of its two cuts, which is the potential's less what the bare slabs gain in DFT. Band edges are those of the unstrained bulk crystals in HSE06, plus any spin–orbit shift, lined up by the atoms' potentials in each slab's middle, and followed to the interface along any field there. The spin–orbit shifts of BiSe₂ are HSE06's own, on that build. They're how far the whole zone's edges move, against the mean potential, when the coupling is turned on.", "check_against_measurements": {"summary": "The barriers were compared with published measurements on 249 pairs, whatever face was measured and with a pair's two barriers related by its measured gap, and were 0.45 eV off for electrons and 0.53 for holes (root mean square), with the largest misses on wide gaps. Their differences between two substrates under one metal beat predicting none, though for electrons only narrowly without the gaps of over 5 eV, but those between two metals on one substrate didn't: they were 0.44 eV off against 0.38, though 70% of those measured at 0.2 eV or more had the right sign. The works were compared with those of 62 pairs, mostly from liquid drops on ceramics or glass and then raised by 28% (the median by which the solid metals' calculated surface energies exceed their liquids' measured surface tensions), and were 0.76 J/m² too high on average, most of all on nitrides, SiC and diamond, and their differences were worse than predicting none (1.04 against 0.54 J/m²). The dipole is unchecked. Where two metals' barriers were calculated to differ by 0.65 eV or more, the measured difference was typically a third of that, so a ranking of metals is the calculation's, and may not hold in real contacts. The 25 electron barriers that were calculated at 0.6 eV or less, with 1.5 eV or more for holes, were 0.5 eV too low on average. About a fifth of the library was added after this comparison: most of its magnets, ordered alloys and semimetals, every crystal of over 24 atoms, and those with Pr, Nd or a noble gas. Eleven electron barriers with those metals, seven of them Cr's, were then 0.77 eV off, or 0.43 without Cr on BN, which was 2.2 eV too low. Three more were stopped unfinished.", "properties": {"electron barrier": {"bar": "missed, with an error in a change of substrate of 0.63 eV, against a bar of 0.40 and 1.31 for predicting no change", "least_change_taken_as_resolved": "0.65 eV"}, "hole barrier": {"bar": "missed, with an error in a change of substrate of 0.80 eV, against a bar of 0.40 and 1.71 for predicting no change", "least_change_taken_as_resolved": "0.8 eV"}}, "failed": {"a barrier's change between two metals on one substrate": "an error of 0.44 eV, against a bar of 0.40 and 0.38 for predicting no change", "work of separation": "an error in a change of 1.04 J/m², against a bar of 0.45 and 0.54 for predicting no change"}}, "known_limit": "Against measurements of liquid metals on crystals with a gap, this method's works of separation did worse than predicting no change. They are those of ideal, clean faces, and can be many times the measured ones, above all on diamond, SiC and nitrides. Our DFT code often warns that a k-mesh, which is shifted off Γ, lacks the crystal's symmetry. For 107 bulk crystals with that warning, the HSE06 gaps were within 0.1 eV of VASP's. Its effect on the slabs is untested.", "warnings": ["Nothing tests how far the two crystals would react in time, or whether this interface could be grown. Other faces, endings or oxygen contents can give very different values."], "caution": "Some of these results are doubtful; see the notes after them.", "substrate": {"formula": "BiSe2", "space_group": "C2/m", "lattice_lengths_A": [16.756, 4.162, 12.138], "face": "(100)", "cells_in_the_ending": 1, "outer_planes_before_relaxing": "BiSe, Se at 0.7 Å, Bi at 1.3 Å, Se at 1.7 Å", "on_the_relaxed_bare_face": "each element's outermost atom lies at a depth of 0.0 Å for Bi and 0.0 Å for Se", "hse06_gap_eV": 0.7, "r2scan_rvv10_gap_without_spin_orbit_coupling_eV": 1.05, "spin_orbit_coupling_included": true, "bare_ionisation_energy_eV": 5.32, "bare_electron_affinity_eV": 4.62}, "film": {"formula": "Mo3Te4", "space_group": "R-3", "lattice_lengths_A": [10.278, 10.278, 11.773], "face": "(01-12)", "cells_in_the_ending": 1, "outer_planes_before_relaxing": "Te, Te at 0.4 Å, Mo at 1.2 Å, Mo at 1.8 Å (the cut goes through a plane of Te₂, and leaves it partly filled, with Te)", "on_the_relaxed_bare_face": "each element's outermost atom lies at a depth of 0.0 Å for Te and 1.3 Å for Mo", "note": "The lattice lengths are the unstrained crystal's, and the bare levels the strained film's.", "bare_work_function_eV": 5.29}, "fit": "2 cells of Mo₃Te₄(01-12) on 3 of BiSe₂(100), with [20-2-1] along [010], in 151.6 Å² and 228 atoms; the film is strained by +4.0% and −0.3% in the plane and −0.6% along its normal", "values": {"electron_barrier_eV": 0.04, "hole_barrier_eV": 0.66, "work_of_separation_J_per_m2": 0.6, "shortest_distance_across_A": 2.55, "interface_dipole_eV": 0.63}, "standard_errors": {}, "definitions": {"electron_barrier_eV": "The substrate's conduction edge less the Fermi level.", "hole_barrier_eV": "The Fermi level less the substrate's valence edge.", "work_of_separation_J_per_m2": "The energy to part the interface into two relaxed slabs, with the film still strained.", "shortest_distance_across_A": "The shortest distance between an atom of the substrate and one of the film.", "interface_dipole_eV": "How far joining raises the film's levels against the substrate's, from where a common vacuum level puts them."}, "search": ["the learned potential PET-MAD, with D3's dispersion, relaxed 32 placings, and has a work of separation of 0.61 J/m² for this one", "BiSe₂ ends, before relaxing and in one cell of its face, in BiSe, Se at 0.7 Å, Bi at 1.3 Å, Se at 1.7 Å", "Mo₃Te₄ ends, before relaxing and in one cell of its face, in Te, Te at 0.4 Å, Mo at 1.2 Å, Mo at 1.8 Å (the cut goes through a plane of Te₂, and leaves it partly filled, with Te)"], "other_endings": [], "bonding": "shortest distance across 2.55 Å (Mo–Se, the film's atom first); contacts within 1.17 times their covalent radii and 0.7 Å of both atoms' shortest: Mo–Se 2.6 per nm² at 2.55–2.66 Å, Te–Se 0.7 per nm² at 2.83 Å, Te–Bi 1.3 per nm² at 3.05–3.22 Å", "structure": {"cell_A": [[-12.487, 0.0, 0.0], [-4.162, -12.138, 0.0], [0.0, 0.0, 56.0]], "symbols": "Se Bi Se Bi Se Se Se Se Bi Se Bi Se Se Bi Se Bi Se Se Se Se Bi Se Bi Se Se Bi Se Bi Se Se Se Se Bi Se Bi Se Se Bi Se Bi Se Se Se Se Bi Se Bi Se Se Bi Se Bi Se Se Se Se Bi Se Bi Se Se Bi Se Bi Se Se Se Se Bi Se Bi Se Se Bi Se Bi Se Se Se Se Bi Se Bi Se Se Bi Se Bi Se Se Se Se Bi Se Bi Se Se Bi Se Bi Se Se Se Se Bi Se Bi Se Se Bi Se Bi Se Se Se Se Bi Se Bi Se Se Bi Se Bi Se Se Se Se Bi Se Bi Se Se Bi Se Bi Se Se Se Se Bi Se Bi Se Te Te Mo Mo Te Te Mo Mo Te Te Mo Mo Te Te Te Te Mo Mo Te Te Mo Mo Te Te Mo Mo Te Te Te Te Mo Mo Te Te Mo Mo Te Te Mo Mo Te Te Te Te Mo Mo Te Te Mo Mo Te Te Mo Mo Te Te Te Te Mo Mo Te Te Mo Mo Te Te Mo Mo Te Te Te Te Mo Mo Te Te Mo Mo Te Te Mo Mo Te Te", "substrate_atoms": 144, "positions_from_the_learned_potential_A": [[-12.47, -11.64, 6.92], [-10.93, -7.87, 7.66], [-10.04, -5.54, 8.13], [-10.38, -0.06, 8.71], [-8.31, -2.19, 8.88], [-13.06, -8.07, 9.53], [-8.31, -10.22, 10.52], [-12.47, -3.22, 11.03], [-10.38, -5.24, 11.41], [-10.44, -0.43, 12.11], [-10.41, -9.89, 12.65], [-12.49, -6.96, 12.8], [-10.41, -4.0, 13.88], [-8.32, -1.08, 14.03], [-12.49, -10.55, 14.6], [-12.49, -5.65, 15.19], [-10.41, -7.71, 15.53], [-10.41, -0.87, 16.18], [-10.41, -3.05, 17.15], [-10.41, -8.34, 17.8], [-12.49, -10.41, 18.14], [-8.32, -5.51, 18.73], [-12.49, -2.84, 19.3], [-10.41, -12.05, 19.45], [-12.49, -9.09, 20.54], [-10.41, -6.16, 20.69], [-10.41, -3.5, 21.26], [-10.41, -10.74, 21.85], [-8.32, -0.66, 22.19], [-12.49, -5.96, 22.84], [-8.32, -8.14, 23.8], [-12.49, -1.3, 24.46], [-10.41, -3.36, 24.8], [-10.41, -10.6, 25.39], [-10.41, -7.93, 25.96], [-12.49, -5.0, 26.11], [-10.41, -2.04, 27.19], [-8.32, -11.25, 27.34], [-12.44, -8.57, 27.85], [-12.52, -3.71, 28.49], [-10.37, -5.77, 28.81], [-10.35, -10.95, 29.48], [-9.7, -2.03, 31.01], [-10.52, -6.85, 30.9], [-12.95, -9.07, 31.04], [-6.3, -3.15, 32.75], [-11.53, -0.09, 31.32], [-10.75, -9.77, 32.77], [-8.3, -11.64, 6.92], [-6.77, -7.87, 7.66], [-5.88, -5.54, 8.13], [-6.22, -0.06, 8.71], [-4.15, -2.19, 8.88], [-8.9, -8.07, 9.53], [-4.15, -10.22, 10.52], [-8.31, -3.22, 11.03], [-6.22, -5.24, 11.41], [-6.28, -0.43, 12.11], [-6.24, -9.89, 12.65], [-8.32, -6.96, 12.8], [-6.24, -4.0, 13.88], [-4.16, -1.08, 14.03], [-8.32, -10.55, 14.6], [-8.32, -5.65, 15.19], [-6.24, -7.71, 15.53], [-6.24, -0.87, 16.18], [-6.24, -3.05, 17.15], [-6.24, -8.34, 17.8], [-8.32, -10.41, 18.14], [-4.16, -5.51, 18.73], [-8.32, -2.84, 19.3], [-6.24, -12.05, 19.45], [-8.32, -9.09, 20.54], [-6.24, -6.16, 20.69], [-6.24, -3.5, 21.26], [-6.24, -10.74, 21.85], [-4.16, -0.66, 22.19], [-8.32, -5.96, 22.84], [-4.16, -8.14, 23.8], [-8.32, -1.3, 24.46], [-6.24, -3.36, 24.8], [-6.24, -10.6, 25.39], [-6.24, -7.93, 25.96], [-8.32, -5.0, 26.11], [-6.24, -2.04, 27.19], [-4.16, -11.25, 27.34], [-8.31, -8.59, 27.92], [-8.32, -3.72, 28.51], [-6.23, -5.8, 28.93], [-6.27, -11.26, 29.56], [-6.0, -0.9, 30.66], [-6.43, -6.51, 31.19], [-8.76, -8.97, 31.05], [-2.25, -3.77, 32.57], [-7.8, -0.89, 32.68], [-4.62, -7.83, 34.28], [-4.14, -11.64, 6.92], [-15.09, -7.87, 7.66], [-14.2, -5.54, 8.13], [-2.05, -0.06, 8.71], [-12.47, -2.19, 8.88], [-4.73, -8.07, 9.53], [-12.47, -10.22, 10.52], [-4.15, -3.22, 11.03], [-2.06, -5.24, 11.41], [-2.12, -0.43, 12.11], [-14.57, -9.89, 12.65], [-4.16, -6.96, 12.8], [-2.08, -4.0, 13.88], [-12.49, -1.08, 14.03], [-4.16, -10.55, 14.6], [-4.16, -5.65, 15.19], [-14.57, -7.71, 15.53], [-2.08, -0.87, 16.18], [-2.08, -3.05, 17.15], [-14.57, -8.34, 17.8], [-4.16, -10.41, 18.14], [-12.49, -5.51, 18.73], [-4.16, -2.84, 19.3], [-14.57, -12.05, 19.45], [-4.16, -9.09, 20.54], [-14.57, -6.16, 20.69], [-2.08, -3.5, 21.26], [-14.57, -10.74, 21.85], [-12.49, -0.66, 22.19], [-4.16, -5.96, 22.84], [-12.49, -8.14, 23.8], [-4.16, -1.3, 24.46], [-2.08, -3.36, 24.8], [-14.57, -10.6, 25.39], [-14.57, -7.93, 25.96], [-4.16, -5.0, 26.11], [-2.08, -2.04, 27.19], [-12.49, -11.25, 27.34], [-4.25, -8.58, 27.86], [-4.18, -3.72, 28.51], [-2.11, -5.86, 29.09], [-14.54, -10.77, 29.3], [-2.11, -1.34, 30.6], [-14.67, -6.77, 31.3], [-4.53, -8.45, 31.75], [-9.48, -3.82, 33.67], [-3.88, -1.73, 32.92], [-14.4, -10.42, 32.96], [-12.98, -2.55, 49.08], [-12.15, -6.37, 48.63], [-11.03, -4.02, 47.79], [-13.51, -4.45, 47.19], [-9.78, -1.71, 47.0], [-8.82, -5.38, 46.74], [-12.42, -2.21, 46.41], [-11.47, -5.93, 45.99], [-2.63, -2.77, 45.67], [-14.18, -6.57, 45.56], [-10.47, -3.62, 45.16], [-12.97, -4.22, 44.57], [-5.0, -5.21, 44.2], [-8.07, -3.04, 43.79], [-12.02, -1.72, 43.75], [-10.94, -5.61, 43.32], [-2.97, -6.63, 42.99], [-9.62, -1.11, 42.36], [-1.78, -4.24, 42.05], [-13.28, -8.03, 41.96], [-4.42, -4.87, 41.55], [-7.57, -2.57, 41.16], [-15.36, -11.55, 40.75], [-10.21, -3.2, 40.67], [-2.38, -6.32, 40.36], [-9.03, -0.81, 39.72], [-1.1, -1.79, 39.41], [-12.46, -5.67, 39.06], [-3.91, -4.39, 38.93], [-15.32, -8.27, 38.5], [-11.54, -3.19, 38.19], [-1.53, -3.81, 37.55], [-10.29, -0.91, 37.1], [-9.41, -4.68, 37.21], [-0.52, -1.46, 36.77], [-12.04, -5.27, 36.42], [-3.18, -2.0, 36.05], [-2.16, -5.77, 35.75], [-10.92, -3.08, 35.5], [-13.5, -3.43, 34.89], [-12.36, -1.09, 34.17], [-11.73, -5.15, 33.7], [-8.81, -8.62, 49.08], [-3.83, -0.3, 48.63], [-6.86, -10.09, 47.79], [-9.35, -10.51, 47.19], [-5.62, -7.78, 47.0], [-4.66, -11.45, 46.74], [-8.26, -8.28, 46.41], [-7.31, -12.0, 45.99], [-10.96, -8.84, 45.67], [-5.86, -0.5, 45.56], [-6.31, -9.69, 45.16], [-8.81, -10.29, 44.57], [-13.33, -11.28, 44.2], [-3.91, -9.11, 43.79], [-7.86, -7.79, 43.75], [-6.77, -11.67, 43.32], [-7.13, -0.56, 42.99], [-5.46, -7.18, 42.36], [-10.1, -10.31, 42.05], [-4.96, -1.96, 41.96], [-12.74, -10.93, 41.55], [-3.41, -8.64, 41.16], [-7.03, -5.48, 40.75], [-6.05, -9.27, 40.67], [-6.54, -0.25, 40.36], [-4.87, -6.88, 39.72], [-9.39, -7.92, 39.42], [-8.28, -11.75, 38.93], [-12.26, -10.47, 38.91], [-6.98, -2.21, 38.5], [-7.32, -9.24, 38.13], [-9.83, -9.87, 37.54], [-6.24, -6.81, 37.24], [-5.19, -10.67, 37.03], [-8.89, -7.51, 36.75], [-7.82, -11.21, 36.27], [-11.53, -8.15, 36.07], [-10.44, -11.85, 35.73], [-6.71, -8.86, 35.52], [-9.3, -9.43, 34.93], [-8.25, -7.02, 34.13], [-7.13, -10.72, 33.58]], "relaxed_positions_A": [[-12.47, -11.64, 6.92], [-10.93, -7.87, 7.66], [-10.04, -5.54, 8.13], [-10.38, -0.06, 8.71], [-8.31, -2.19, 8.88], [-13.06, -8.07, 9.53], [-8.31, -10.22, 10.52], [-12.47, -3.22, 11.03], [-10.38, -5.24, 11.41], [-10.44, -0.43, 12.11], [-10.41, -9.89, 12.65], [-12.49, -6.96, 12.8], [-10.41, -4.0, 13.88], [-8.32, -1.08, 14.03], [-12.49, -10.55, 14.6], [-12.49, -5.65, 15.19], [-10.41, -7.71, 15.53], [-10.41, -0.87, 16.18], [-10.41, -3.05, 17.15], [-10.41, -8.34, 17.8], [-12.49, -10.41, 18.14], [-8.32, -5.51, 18.73], [-12.49, -2.84, 19.3], [-10.41, -12.05, 19.45], [-12.49, -9.09, 20.54], [-10.41, -6.16, 20.69], [-10.41, -3.5, 21.26], [-10.41, -10.74, 21.85], [-8.32, -0.66, 22.19], [-12.49, -5.96, 22.84], [-8.32, -8.14, 23.8], [-12.49, -1.3, 24.46], [-10.41, -3.36, 24.8], [-10.41, -10.6, 25.39], [-10.41, -7.93, 25.96], [-12.49, -5.0, 26.11], [-10.41, -2.04, 27.19], [-8.32, -11.25, 27.34], [-12.47, -8.58, 27.86], [-12.55, -3.7, 28.48], [-10.39, -5.78, 28.8], [-10.36, -11.04, 29.48], [-9.55, -2.53, 31.36], [-10.68, -6.86, 30.88], [-13.11, -9.1, 31.08], [-5.67, -3.42, 32.57], [-11.34, -0.4, 31.49], [-10.79, -9.69, 32.83], [-8.3, -11.64, 6.92], [-6.77, -7.87, 7.66], [-5.88, -5.54, 8.13], [-6.22, -0.06, 8.71], [-4.15, -2.19, 8.88], [-8.9, -8.07, 9.53], [-4.15, -10.22, 10.52], [-8.31, -3.22, 11.03], [-6.22, -5.24, 11.41], [-6.28, -0.43, 12.11], [-6.24, -9.89, 12.65], [-8.32, -6.96, 12.8], [-6.24, -4.0, 13.88], [-4.16, -1.08, 14.03], [-8.32, -10.55, 14.6], [-8.32, -5.65, 15.19], [-6.24, -7.71, 15.53], [-6.24, -0.87, 16.18], [-6.24, -3.05, 17.15], [-6.24, -8.34, 17.8], [-8.32, -10.41, 18.14], [-4.16, -5.51, 18.73], [-8.32, -2.84, 19.3], [-6.24, -12.05, 19.45], [-8.32, -9.09, 20.54], [-6.24, -6.16, 20.69], [-6.24, -3.5, 21.26], [-6.24, -10.74, 21.85], [-4.16, -0.66, 22.19], [-8.32, -5.96, 22.84], [-4.16, -8.14, 23.8], [-8.32, -1.3, 24.46], [-6.24, -3.36, 24.8], [-6.24, -10.6, 25.39], [-6.24, -7.93, 25.96], [-8.32, -5.0, 26.11], [-6.24, -2.04, 27.19], [-4.16, -11.25, 27.34], [-8.31, -8.58, 27.9], [-8.34, -3.73, 28.53], [-6.27, -5.81, 28.8], [-6.21, -11.04, 29.51], [-5.78, -0.99, 30.62], [-6.54, -6.52, 31.04], [-8.92, -8.95, 31.02], [-1.72, -3.64, 32.44], [-7.53, -1.48, 32.86], [-5.08, -7.26, 34.07], [-4.14, -11.64, 6.92], [-15.09, -7.87, 7.66], [-14.2, -5.54, 8.13], [-2.05, -0.06, 8.71], [-12.47, -2.19, 8.88], [-4.73, -8.07, 9.53], [-12.47, -10.22, 10.52], [-4.15, -3.22, 11.03], [-2.06, -5.24, 11.41], [-2.12, -0.43, 12.11], [-14.57, -9.89, 12.65], [-4.16, -6.96, 12.8], [-2.08, -4.0, 13.88], [-12.49, -1.08, 14.03], [-4.16, -10.55, 14.6], [-4.16, -5.65, 15.19], [-14.57, -7.71, 15.53], [-2.08, -0.87, 16.18], [-2.08, -3.05, 17.15], [-14.57, -8.34, 17.8], [-4.16, -10.41, 18.14], [-12.49, -5.51, 18.73], [-4.16, -2.84, 19.3], [-14.57, -12.05, 19.45], [-4.16, -9.09, 20.54], [-14.57, -6.16, 20.69], [-2.08, -3.5, 21.26], [-14.57, -10.74, 21.85], [-12.49, -0.66, 22.19], [-4.16, -5.96, 22.84], [-12.49, -8.14, 23.8], [-4.16, -1.3, 24.46], [-2.08, -3.36, 24.8], [-14.57, -10.6, 25.39], [-14.57, -7.93, 25.96], [-4.16, -5.0, 26.11], [-2.08, -2.04, 27.19], [-12.49, -11.25, 27.34], [-4.19, -8.57, 27.86], [-4.25, -3.75, 28.52], [-2.16, -5.87, 29.03], [-14.52, -11.0, 29.37], [-1.63, -1.04, 30.48], [-14.8, -6.8, 31.23], [-4.66, -8.51, 31.72], [-8.38, -2.77, 35.29], [-3.52, -1.74, 32.89], [-14.73, -10.14, 33.0], [-12.99, -2.15, 49.22], [-12.16, -5.97, 48.77], [-11.04, -3.63, 47.93], [-13.52, -4.05, 47.34], [-9.79, -1.32, 47.14], [-8.83, -4.98, 46.89], [-12.43, -1.81, 46.55], [-11.48, -5.54, 46.14], [-2.64, -2.37, 45.82], [-14.19, -6.17, 45.7], [-10.48, -3.22, 45.3], [-12.98, -3.82, 44.71], [-5.01, -4.81, 44.35], [-8.08, -2.64, 43.93], [-12.03, -1.32, 43.89], [-10.95, -5.21, 43.46], [-2.98, -6.23, 43.13], [-9.63, -0.71, 42.51], [-1.79, -3.84, 42.19], [-13.29, -7.63, 42.1], [-4.43, -4.47, 41.69], [-7.58, -2.17, 41.31], [-15.37, -11.15, 40.9], [-10.22, -2.8, 40.82], [-2.39, -5.92, 40.5], [-9.04, -0.41, 39.87], [-1.05, -1.53, 39.52], [-12.45, -5.39, 39.11], [-3.9, -4.02, 39.07], [-15.33, -7.9, 38.66], [-11.47, -2.89, 38.27], [-1.47, -3.55, 37.66], [-10.39, -0.46, 37.34], [-9.38, -4.46, 37.33], [-0.54, -1.25, 36.89], [-11.94, -4.96, 36.45], [-3.17, -1.78, 36.09], [-2.18, -5.47, 35.89], [-10.88, -2.62, 35.71], [-13.33, -3.34, 34.82], [-12.46, -0.79, 34.31], [-11.22, -4.62, 33.82], [-8.82, -8.22, 49.22], [-3.84, 0.1, 48.77], [-6.87, -9.69, 47.93], [-9.36, -10.12, 47.34], [-5.63, -7.38, 47.14], [-4.67, -11.05, 46.89], [-8.27, -7.88, 46.55], [-7.32, -11.6, 46.14], [-10.97, -8.44, 45.82], [-5.87, -0.1, 45.7], [-6.32, -9.29, 45.3], [-8.82, -9.89, 44.71], [-13.34, -10.88, 44.35], [-3.92, -8.71, 43.93], [-7.87, -7.39, 43.89], [-6.78, -11.28, 43.46], [-7.14, -0.16, 43.13], [-5.47, -6.78, 42.51], [-10.11, -9.91, 42.19], [-4.97, -1.56, 42.1], [-12.75, -10.54, 41.69], [-3.42, -8.24, 41.31], [-7.04, -5.08, 40.9], [-6.06, -8.87, 40.82], [-6.55, 0.15, 40.5], [-4.88, -6.48, 39.87], [-9.36, -7.57, 39.38], [-8.28, -11.43, 39.03], [-12.21, -10.1, 39.05], [-7.01, -1.81, 38.65], [-7.28, -8.99, 38.17], [-9.79, -9.6, 37.6], [-6.1, -6.56, 37.3], [-5.11, -10.36, 37.12], [-8.72, -7.22, 36.75], [-7.76, -10.94, 36.37], [-11.38, -7.82, 36.06], [-10.42, -11.54, 35.81], [-6.61, -8.65, 35.61], [-9.19, -9.21, 34.9], [-8.27, -6.76, 34.14], [-7.06, -10.51, 33.66]], "largest_force_eV_per_A": 0.195}, "notes_on_the_results": {"warnings": ["The joined cell has rearranged, moving an atom of Se in BiSe₂ by 5.3 Å, and another search could end elsewhere.", "The crystals have begun to react or mix, and the values include that. These atoms have lost at least half of their shortest bonds to their own crystal, and are bonded to the other: 1 Se of BiSe₂ (from Bi to Mo).", "Alone, the slab of BiSe₂ has rearranged, moving an atom of Se by 2.1 Å. Its bare levels are that slab's, and the work is measured against it.", "The comparison with measurements had no search of the whole zone, and took every spin–orbit shift from r²SCAN, so it doesn't test how the edges of BiSe₂ are found here."]}, "run_times": ["structure search with the learned potential PET-MAD and D3 (228 atoms): 634 s on 16 vCPUs (AMD EPYC).", "r²SCAN+rVV10 potentials and edges of a bulk crystal in our DFT code (12 atoms): 14 s on 16 vCPUs (AMD EPYC).", "HSE06 band edges of a bulk crystal in our DFT code (12 atoms): 15 s on 16 vCPUs (AMD EPYC).", "r²SCAN+rVV10 relaxation of a slab in our DFT code, 2 runs (228 atoms): 1,094 to 2,601 s each on 60 vCPUs (AMD EPYC, Intel Xeon).", "r²SCAN+rVV10 single point of a slab in our DFT code (228 atoms): 563 s on 60 vCPUs (Intel Xeon).", "r²SCAN+rVV10 relaxation of a slab in our DFT code, 2 runs (84 to 144 atoms): 341 to 383 s each on 16 vCPUs (AMD EPYC).", "r²SCAN+rVV10 single point of a slab in our DFT code, 2 runs (84 to 144 atoms): 148 to 324 s each on 16 vCPUs (AMD EPYC, Intel Xeon).", "r²SCAN+rVV10 relaxation of a slab in our DFT code, with no result as it stopped with an error, 4 runs: 287 to 593 s each on 16 vCPUs (AMD EPYC).", "HSE06 band edges of BiSe₂, at listed points and over the zone, in our DFT code (12 atoms): 23 s on 16 vCPUs (AMD EPYC).", "HSE06 band edges of BiSe₂ over the zone, without and with spin–orbit coupling, each started from r²SCAN, in our DFT code (12 atoms): 514 s on 16 vCPUs (Intel Xeon)."]}